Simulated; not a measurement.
{"series": "Wet etching of SiH(SiH₃)₂–SiH₃ by HO₂⁻, as an oxidant", "what_changes": "the number of explicit waters", "about": "These values are gathered from the members' own records, and the series may have further members that aren't given here. A pair of members is compared in the methods that have both. The methods disagree on it if two put it in opposite orders, each by more than any stated margin, and it's otherwise too close to tell if one is within that margin. Signs are counted likewise. A percentage is null where the mean size is within the margin. Agreement between methods doesn't show that they're right.", "quantities": [{"quantity": "the free-energy barrier at 25 °C, in kJ/mol, as the largest rise from the separate reactants, their complex or an intermediate", "methods_and_checks": ["Each cluster is a free molecule, whose name gives the bond that breaks after a dash, or as atoms 1 and 2 of its SMILES, and one step's rate isn't a film's etch rate. The functionals' values are def2-TZVPD single points by PySCF 2.15.1, in SMD water unless another continuum is named, on B3LYP-D4's structures, which a learned potential proposed, and with B3LYP-D4's vibrations. Any CCSD(T) is Psi4 1.11's DLPNO, with MP2's correction to the basis limit and ωB97M-V's solvation. The separate reactants are the cluster alone, and the etchant with its waters, each at 1 mol/L but for water, which is pure. Every method's barrier is along the path whose top is the lowest found by ωB97M-V, though it may start from a minimum beside that path, and every method's highest free energy is on that same path, which needn't be the lowest by the other methods. These calculations missed their check against measurements. ωB97M-V's barriers are 13 kJ/mol (17%) off on average for molecules in water, and order 49 of 53 clearly different pairs rightly, but its differences are about as far off as the measured ones are large. Against films' etch rates it's 27 kJ/mol (30%) off for Si, Ge and their compounds, and 44 (54%) too low for metals' oxides. It orders only 24 of 35 clear pairs of films rightly, and wrongly makes nitride faster than silica in dilute HF, and Ge slower than Si in H₂O₂.", {"for": ["no further water molecules", "1 further water molecule"], "about": "The continuum alone hydrates a small ion too weakly, so with few waters the separate reactants lie too high, by tens of kJ/mol where there are none, and the levels above them are too low. The barrier can still be much higher, with so little water to carry a proton or hydrate the group that leaves."}, "In our oxidations by peroxides, ωB97M-V is on average 14 kJ/mol (about 12% of the barrier) above CCSD(T) at 100 highest saddles whose O–O is over 1.7 Å, by up to 49, but on average level with it at 292 shorter ones. So a barrier with a long O–O is probably too high, and its choice between two mechanisms with unlike O–O lengths is unreliable.", "The products' complex is the lowest oxidised form that was found, which may lie further steps beyond the last saddle."], "members": [{"member": "no further water molecules", "note": "Oxidation in several steps.", "ωB97M-V": 27.7, "PBE0-D3(BJ)": 25.0, "r²SCAN-D4": 21.3, "CCSD(T)": 25.5, "ωB97M-V in C-PCM": 28.8}, {"member": "1 further water molecule", "note": "Oxidation in several steps.", "ωB97M-V": 29.6, "PBE0-D3(BJ)": 35.0, "r²SCAN-D4": 27.9, "LC-ωPBE-D3(BJ)": 52.2, "CCSD(T)": 33.3, "ωB97M-V in C-PCM": 21.4}, {"member": "2 further water molecules", "note": "Oxidation in several steps.", "ωB97M-V": 55.3, "PBE0-D3(BJ)": 50.3, "r²SCAN-D4": 34.5, "LC-ωPBE-D3(BJ)": 85.0, "CCSD(T)": 47.5, "ωB97M-V in C-PCM": 44.1}, {"member": "3 further water molecules", "note": "Oxidation in several steps.", "ωB97M-V": 53.9, "PBE0-D3(BJ)": 49.8, "r²SCAN-D4": 42.6, "LC-ωPBE-D3(BJ)": 78.0, "CCSD(T)": 50.3, "ωB97M-V in C-PCM": 46.9}, {"member": "4 further water molecules", "note": "Oxidation in several steps.", "ωB97M-V": 70.4, "PBE0-D3(BJ)": 60.9, "r²SCAN-D4": 49.4, "LC-ωPBE-D3(BJ)": 101.6, "ωB97M-V in C-PCM": 59.7}, {"member": "6 further water molecules", "note": "Oxidation in several steps.", "ωB97M-V": 73.2, "PBE0-D3(BJ)": 63.1, "r²SCAN-D4": 48.4, "LC-ωPBE-D3(BJ)": 107.5, "ωB97M-V in C-PCM": 60.1}]}, {"quantity": "the path's highest free energy above the separate reactants at 25 °C, in kJ/mol", "methods_and_checks": ["Each cluster is a free molecule, whose name gives the bond that breaks after a dash, or as atoms 1 and 2 of its SMILES, and one step's rate isn't a film's etch rate. The functionals' values are def2-TZVPD single points by PySCF 2.15.1, in SMD water unless another continuum is named, on B3LYP-D4's structures, which a learned potential proposed, and with B3LYP-D4's vibrations. Any CCSD(T) is Psi4 1.11's DLPNO, with MP2's correction to the basis limit and ωB97M-V's solvation. The separate reactants are the cluster alone, and the etchant with its waters, each at 1 mol/L but for water, which is pure. Every method's barrier is along the path whose top is the lowest found by ωB97M-V, though it may start from a minimum beside that path, and every method's highest free energy is on that same path, which needn't be the lowest by the other methods. These calculations missed their check against measurements. ωB97M-V's barriers are 13 kJ/mol (17%) off on average for molecules in water, and order 49 of 53 clearly different pairs rightly, but its differences are about as far off as the measured ones are large. Against films' etch rates it's 27 kJ/mol (30%) off for Si, Ge and their compounds, and 44 (54%) too low for metals' oxides. It orders only 24 of 35 clear pairs of films rightly, and wrongly makes nitride faster than silica in dilute HF, and Ge slower than Si in H₂O₂.", {"for": ["no further water molecules", "1 further water molecule"], "about": "The continuum alone hydrates a small ion too weakly, so with few waters the separate reactants lie too high, by tens of kJ/mol where there are none, and the levels above them are too low. The barrier can still be much higher, with so little water to carry a proton or hydrate the group that leaves."}, "In our oxidations by peroxides, ωB97M-V is on average 14 kJ/mol (about 12% of the barrier) above CCSD(T) at 100 highest saddles whose O–O is over 1.7 Å, by up to 49, but on average level with it at 292 shorter ones. So a barrier with a long O–O is probably too high, and its choice between two mechanisms with unlike O–O lengths is unreliable.", "The products' complex is the lowest oxidised form that was found, which may lie further steps beyond the last saddle."], "members": [{"member": "no further water molecules", "ωB97M-V": 22.4, "PBE0-D3(BJ)": 25.0, "r²SCAN-D4": 21.3, "CCSD(T)": 25.5, "ωB97M-V in C-PCM": 28.8}, {"member": "1 further water molecule", "ωB97M-V": 29.6, "PBE0-D3(BJ)": 35.0, "r²SCAN-D4": 27.9, "LC-ωPBE-D3(BJ)": 52.2, "CCSD(T)": 33.3, "ωB97M-V in C-PCM": 18.1}, {"member": "2 further water molecules", "ωB97M-V": 55.3, "PBE0-D3(BJ)": 50.3, "r²SCAN-D4": 34.5, "LC-ωPBE-D3(BJ)": 85.0, "CCSD(T)": 47.5, "ωB97M-V in C-PCM": 44.1}, {"member": "3 further water molecules", "ωB97M-V": 53.9, "PBE0-D3(BJ)": 49.8, "r²SCAN-D4": 42.6, "LC-ωPBE-D3(BJ)": 78.0, "CCSD(T)": 50.3, "ωB97M-V in C-PCM": 46.9}, {"member": "4 further water molecules", "ωB97M-V": 70.4, "PBE0-D3(BJ)": 60.9, "r²SCAN-D4": 49.4, "LC-ωPBE-D3(BJ)": 101.6, "ωB97M-V in C-PCM": 59.7}, {"member": "6 further water molecules", "ωB97M-V": 73.2, "PBE0-D3(BJ)": 63.1, "r²SCAN-D4": 48.4, "LC-ωPBE-D3(BJ)": 107.5, "ωB97M-V in C-PCM": 60.1}]}]}